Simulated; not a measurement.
{"series": "Tensile strength of the Σ5 (210)[001] symmetric tilt boundary of Al (fcc) with guests, at 5.6 atoms per nm²", "what_changes": "the guest", "about": "These values are gathered from the members' own records, and the series may have further members that aren't given here. A pair of members is compared in the methods that have both. The methods disagree on it if two put it in opposite orders, each by more than any stated margin, and it's otherwise too close to tell if one is within that margin. Signs are counted likewise. A percentage is null where the mean size is within the margin. Agreement between methods doesn't show that they're right.", "quantities": [{"quantity": "the ideal tensile strength, in GPa", "methods_and_checks": ["Plane-wave PAW DFT in VASP 6.6.1 (our patched build, which its runs name), at 0 K, without vibrations or spin–orbit coupling. A periodic bicrystal is stretched along its boundaries' normal, with its width held at the bulk's and no shear strain, and its atoms are relaxed at each step. The strength is the highest normal stress on that path. r²SCAN, PBEsol and RPBE each have a path of their own, on their own lattice and with their own random shaking. The cell is too small for a crack or a dislocation to start locally, so this is an ideal strength, far above a real one. In our tests, other shaking and a finer k-mesh changed 15 strengths of six boundaries by a median 2%, but one by over 10% (Cu with Bi), and moved Cu's stresses before the peak by up to 9% of its strength, and Al's by about 5%. Merely rerunning an Ir boundary that rearranges changed its strength by up to 12%. Doubling the cell's narrow side lowered the strength of Mo's Σ5 (310) by 11%, and made the Σ3 (111) of Mo and W give way sooner too, but didn't change that of NiAl's Σ5 (310). A second code, our DFT code, with the unstretched cell's height and shear relaxed, gave seven r²SCAN strengths from 5% lower to 0.5% higher. This sort passed its lab check, of the sign of a guest's effect in metals, but with no margin. By the median of two or three boundaries, r²SCAN had the right sign for 36 of 37 pairs of guest and metal that mechanical tests find embrittled, and for 4 of 6 that they find strengthened. Three of those six changes are within 2% of zero, and it wrongly has Th weaken Ir by about 30%. Two more pairs had too few values. Most of the measurements are loose, and the strengths' sizes are unchecked."], "members": [{"member": "Ga in place of Al", "r²SCAN": 8.3, "PBEsol": 8.8, "RPBE": 6.4}, {"member": "Cd in place of Al", "r²SCAN": 8.0, "PBEsol": 8.7, "RPBE": 6.1}, {"member": "Hg in place of Al", "r²SCAN": 6.6, "PBEsol": 8.3, "RPBE": 5.2}, {"member": "Pb in place of Al", "r²SCAN": 5.2, "PBEsol": 6.4, "RPBE": 4.4}, {"member": "Bi in place of Al", "note": "In PBEsol, the boundary with Bi had parted by its highest stress, with no bond left between the grains' own atoms, so that stress is what the guest's own bonds bear across the gap, and not what the intact boundary bore.", "r²SCAN": 4.3, "PBEsol": 6.7, "RPBE": 4.9}], "agreement": {"margin": 0.4, "all methods": {"on_each_member's_sign": {"agree": 5, "disagree": 0}, "on_each_pair's_order": {"agree": 6, "disagree": 1, "too_close_to_tell": 3}}, "PBEsol against r²SCAN": {"on_each_member's_sign": {"agree": 5, "disagree": 0}, "on_each_pair's_order": {"agree": 7, "disagree": 0, "too_close_to_tell": 3}, "mean_difference": 1.3, "mean_absolute_difference_as_percent_of_the_mean_size": 20.1, "mean_absolute_difference_in_changes_between_members_as_percent_of_their_mean_size": 44.4}, "RPBE against r²SCAN": {"on_each_member's_sign": {"agree": 5, "disagree": 0}, "on_each_pair's_order": {"agree": 7, "disagree": 1, "too_close_to_tell": 2}, "mean_difference": -1.08, "mean_absolute_difference_as_percent_of_the_mean_size": 20.4, "mean_absolute_difference_in_changes_between_members_as_percent_of_their_mean_size": 56.5}}}, {"quantity": "its change from that of the clean boundary, in per cent", "methods_and_checks": ["Plane-wave PAW DFT in VASP 6.6.1 (our patched build, which its runs name), at 0 K, without vibrations or spin–orbit coupling. A periodic bicrystal is stretched along its boundaries' normal, with its width held at the bulk's and no shear strain, and its atoms are relaxed at each step. The strength is the highest normal stress on that path. r²SCAN, PBEsol and RPBE each have a path of their own, on their own lattice and with their own random shaking. The cell is too small for a crack or a dislocation to start locally, so this is an ideal strength, far above a real one. In our tests, other shaking and a finer k-mesh changed 15 strengths of six boundaries by a median 2%, but one by over 10% (Cu with Bi), and moved Cu's stresses before the peak by up to 9% of its strength, and Al's by about 5%. Merely rerunning an Ir boundary that rearranges changed its strength by up to 12%. Doubling the cell's narrow side lowered the strength of Mo's Σ5 (310) by 11%, and made the Σ3 (111) of Mo and W give way sooner too, but didn't change that of NiAl's Σ5 (310). A second code, our DFT code, with the unstretched cell's height and shear relaxed, gave seven r²SCAN strengths from 5% lower to 0.5% higher. This sort passed its lab check, of the sign of a guest's effect in metals, but with no margin. By the median of two or three boundaries, r²SCAN had the right sign for 36 of 37 pairs of guest and metal that mechanical tests find embrittled, and for 4 of 6 that they find strengthened. Three of those six changes are within 2% of zero, and it wrongly has Th weaken Ir by about 30%. Two more pairs had too few values. Most of the measurements are loose, and the strengths' sizes are unchecked."], "members": [{"member": "Ga in place of Al", "r²SCAN": -23.1, "PBEsol": -19.3, "RPBE": -33.0}, {"member": "Cd in place of Al", "r²SCAN": -26.1, "PBEsol": -20.5, "RPBE": -35.8}, {"member": "Hg in place of Al", "r²SCAN": -38.8, "PBEsol": -24.6, "RPBE": -45.5}, {"member": "Pb in place of Al", "r²SCAN": -51.6, "PBEsol": -41.3, "RPBE": -53.6}, {"member": "Bi in place of Al", "note": "In PBEsol, the boundary with Bi had parted by its highest stress, with no bond left between the grains' own atoms, so that stress is what the guest's own bonds bear across the gap, and not what the intact boundary bore.", "r²SCAN": -59.9, "PBEsol": -38.6, "RPBE": -48.1}], "agreement": {"margin": 10.0, "all methods": {"on_each_member's_sign": {"agree": 5, "disagree": 0}, "on_each_pair's_order": {"agree": 4, "disagree": 0, "too_close_to_tell": 6}}, "PBEsol against r²SCAN": {"on_each_member's_sign": {"agree": 5, "disagree": 0}, "on_each_pair's_order": {"agree": 6, "disagree": 0, "too_close_to_tell": 4}, "mean_difference": 11.0, "mean_absolute_difference_as_percent_of_the_mean_size": 27.7, "mean_absolute_difference_in_changes_between_members_as_percent_of_their_mean_size": 44.0}, "RPBE against r²SCAN": {"on_each_member's_sign": {"agree": 5, "disagree": 0}, "on_each_pair's_order": {"agree": 5, "disagree": 0, "too_close_to_tell": 5}, "mean_difference": -3.3, "mean_absolute_difference_as_percent_of_the_mean_size": 20.1, "mean_absolute_difference_in_changes_between_members_as_percent_of_their_mean_size": 51.6}}}]}